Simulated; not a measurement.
{"material": "I4/mcm Ta₂Si(101) on P4/nmm Ba₂OTe(001)", "family": "metals on semiconductors and insulators", "design": {"substrate": "Ba2OTe", "film": "Ta2Si", "fit": 1}, "method": "One abrupt interface between two stoichiometric slabs in vacuum, at 0 K, with the film strained to the substrate. Indices are on the axes of each space group's standard setting. Each crystal was relaxed beforehand in r²SCAN+rVV10 in VASP. The learned potential PET-MAD ranked its faces and endings, and with D3 chose the arrangement, and but for magnetic metals and some other magnets set the film's thinning and inner displacements and each slab's far face, which DFT holds as they are. r²SCAN+rVV10 in our DFT code (PAW, 480 eV, dipole correction) relaxed up to 6 Å on each side of the interface, and the same atoms of each slab alone, for up to three pairs of endings. The values are those of the pair with the highest work of separation less the cost of its two cuts, which is the potential's less what the bare slabs gain in DFT. Band edges are those of the unstrained bulk crystals in HSE06, plus any spin–orbit shift from r²SCAN in VASP, lined up by the atoms' potentials in each slab's middle, and followed to the interface along any field there.", "check_against_measurements": {"summary": "The barriers were compared with published measurements on 249 pairs, whatever face was measured and with a pair's two barriers related by its measured gap, and were 0.45 eV off for electrons and 0.53 for holes (root mean square), with the largest misses on wide gaps. Their differences between two substrates under one metal beat predicting none, though for electrons only narrowly without the gaps of over 5 eV, but those between two metals on one substrate didn't: they were 0.44 eV off against 0.38, though 70% of those measured at 0.2 eV or more had the right sign. The works were compared with those of 62 pairs, mostly from liquid drops on ceramics or glass and then raised by 28% (the median by which the solid metals' calculated surface energies exceed their liquids' measured surface tensions), and were 0.76 J/m² too high on average, most of all on nitrides, SiC and diamond, and their differences were worse than predicting none (1.04 against 0.54 J/m²). The dipole is unchecked. Where two metals' barriers were calculated to differ by 0.65 eV or more, the measured difference was typically a third of that, so a ranking of metals is the calculation's, and may not hold in real contacts. The 25 electron barriers that were calculated at 0.6 eV or less, with 1.5 eV or more for holes, were 0.5 eV too low on average. About a fifth of the library was added after this comparison: most of its magnets, ordered alloys and semimetals, every crystal of over 24 atoms, and those with Pr, Nd or a noble gas. Eleven electron barriers with those metals, seven of them Cr's, were then 0.77 eV off, or 0.43 without Cr on BN, which was 2.2 eV too low. Three more were stopped unfinished.", "properties": {"electron barrier": {"bar": "missed, with an error in a change of substrate of 0.63 eV, against a bar of 0.40 and 1.31 for predicting no change", "least_change_taken_as_resolved": "0.65 eV"}, "hole barrier": {"bar": "missed, with an error in a change of substrate of 0.80 eV, against a bar of 0.40 and 1.71 for predicting no change", "least_change_taken_as_resolved": "0.8 eV"}}, "failed": {"a barrier's change between two metals on one substrate": "an error of 0.44 eV, against a bar of 0.40 and 0.38 for predicting no change", "work of separation": "an error in a change of 1.04 J/m², against a bar of 0.45 and 0.54 for predicting no change"}}, "known_limit": "Against measurements of liquid metals on crystals with a gap, this method's works of separation did worse than predicting no change. They are those of ideal, clean faces, and can be many times the measured ones, above all on diamond, SiC and nitrides.", "warnings": ["Nothing tests how far the two crystals would react in time, or whether this interface could be grown. Other faces, endings or oxygen contents can give very different values."], "substrate": {"formula": "Ba2OTe", "space_group": "P4/nmm", "lattice_lengths_A": [5.042, 5.042, 9.982], "face": "(001)", "cells_in_the_ending": 1, "outer_planes_before_relaxing": "Ba, Te at 0.4 Å, O at 2.4 Å", "on_the_relaxed_bare_face": "each element's outermost atom lies at a depth of 0.0 Å for Ba, 0.3 Å for Te and 2.4 Å for O", "hse06_gap_eV": 2.42, "r2scan_rvv10_gap_without_spin_orbit_coupling_eV": 2.1, "spin_orbit_coupling_included": true, "bare_ionisation_energy_eV": 4.44, "bare_electron_affinity_eV": 2.03}, "film": {"formula": "Ta2Si", "space_group": "I4/mcm", "lattice_lengths_A": [6.152, 6.152, 5.042], "face": "(101)", "cells_in_the_ending": 1, "outer_planes_before_relaxing": "Ta, Si at 0.3 Å, Ta at 0.7 Å, Ta at 1.9 Å", "on_the_relaxed_bare_face": "each element's outermost atom lies at a depth of 0.0 Å for Si and 0.0 Å for Ta", "note": "The lattice lengths are the unstrained crystal's, and the bare levels the strained film's.", "bare_work_function_eV": 4.08}, "fit": "4 cells of Ta₂Si(101) on 4 of Ba₂OTe(001), with [1-1-1] along [100], in 101.7 Å² and 136 atoms; the film is strained by +3.6% and +0.3% in the plane and −1.1% along its normal", "values": {"electron_barrier_eV": 0.49, "hole_barrier_eV": 1.92, "work_of_separation_J_per_m2": 0.97, "shortest_distance_across_A": 2.94, "interface_dipole_eV": 1.56}, "standard_errors": {}, "definitions": {"electron_barrier_eV": "The substrate's conduction edge less the Fermi level.", "hole_barrier_eV": "The Fermi level less the substrate's valence edge.", "work_of_separation_J_per_m2": "The energy to part the interface into two relaxed slabs, with the film still strained.", "shortest_distance_across_A": "The shortest distance between an atom of the substrate and one of the film.", "interface_dipole_eV": "How far joining raises the film's levels against the substrate's, from where a common vacuum level puts them."}, "search": ["the learned potential PET-MAD, with D3's dispersion, relaxed 32 placings, and has a work of separation of 1.06 J/m² for this one", "Ba₂OTe ends, before relaxing and in one cell of its face, in Ba, Te at 0.4 Å, O at 2.4 Å", "Ta₂Si ends, before relaxing and in one cell of its face, in Ta, Si at 0.3 Å, Ta at 0.7 Å, Ta at 1.9 Å"], "other_endings": [], "bonding": "shortest distance across 2.94 Å (Ta–Te, the film's atom first); contacts within 1.17 times their covalent radii and 0.7 Å of both atoms' shortest: Ta–Te 3.9 per nm² at 2.94–3.29 Å, Si–Ba 3.9 per nm² at 3.24–3.58 Å, Ta–Ba 5.9 per nm² at 3.40–3.87 Å", "structure": {"cell_A": [[5.042, 0.0, 0.0], [0.0, 20.167, 0.0], [0.0, 0.0, 43.2]], "symbols": "Ba Te O Ba Ba O Te Ba Ba Te O Ba Ba O Te Ba Ba Te O Ba Ba O Te Ba Ba Te O Ba Ba O Te Ba Ba Te O Ba Ba O Te Ba Ba Te O Ba Ba O Te Ba Ba Te O Ba Ba O Te Ba Ba Te O Ba Ba O Te Ba Ta Si Ta Ta Si Ta Ta Si Ta Ta Si Ta Ta Si Ta Ta Si Ta Ta Si Ta Ta Si Ta Ta Si Ta Ta Si Ta Ta Si Ta Ta Si Ta Ta Si Ta Ta Si Ta Ta Si Ta Ta Si Ta Ta Si Ta Ta Si Ta Ta Si Ta Ta Si Ta Ta Si Ta Ta Si Ta Ta Si Ta Ta Si Ta", "substrate_atoms": 64, "positions_from_the_learned_potential_A": [[0.0, 2.52, 7.07], [2.52, 0.0, 7.39], [0.0, 2.53, 9.45], [5.04, 20.17, 10.35], [2.51, 2.52, 10.35], [2.52, 0.0, 11.23], [0.0, 2.52, 13.31], [2.52, 0.0, 13.67], [0.0, 2.52, 16.98], [2.52, 0.0, 17.34], [0.0, 2.52, 19.42], [5.03, 0.01, 20.27], [2.49, 2.52, 20.23], [2.51, 0.01, 21.12], [4.83, 2.52, 23.21], [2.48, 0.13, 23.56], [0.0, 7.57, 7.07], [2.52, 5.04, 7.39], [0.0, 7.57, 9.45], [5.04, 5.04, 10.35], [2.51, 7.56, 10.35], [2.52, 5.04, 11.23], [0.0, 7.56, 13.31], [2.52, 5.04, 13.67], [0.0, 7.56, 16.98], [2.52, 5.04, 17.34], [0.0, 7.56, 19.42], [4.94, 5.03, 20.27], [2.5, 7.52, 20.25], [2.35, 5.0, 21.09], [4.62, 7.33, 23.38], [2.28, 4.93, 23.55], [0.0, 12.61, 7.07], [2.52, 10.09, 7.39], [0.0, 12.61, 9.45], [5.04, 10.08, 10.35], [2.51, 12.6, 10.35], [2.52, 10.08, 11.23], [0.0, 12.6, 13.31], [2.52, 10.08, 13.67], [0.0, 12.6, 16.98], [2.52, 10.08, 17.34], [0.0, 12.6, 19.42], [5.01, 10.07, 20.26], [2.52, 12.6, 20.32], [2.49, 10.04, 21.16], [0.57, 12.74, 23.44], [2.32, 9.88, 23.62], [0.0, 17.65, 7.07], [2.52, 15.13, 7.39], [0.0, 17.65, 9.45], [5.04, 15.13, 10.35], [2.51, 17.65, 10.35], [2.52, 15.13, 11.23], [0.0, 17.65, 13.31], [2.52, 15.13, 13.67], [0.0, 17.65, 16.98], [2.52, 15.13, 17.34], [0.0, 17.65, 19.42], [0.1, 15.13, 20.24], [2.54, 17.68, 20.25], [2.7, 15.15, 21.13], [0.22, 17.74, 23.25], [2.84, 15.34, 23.56], [1.56, 14.4, 36.08], [2.9, 18.63, 36.13], [4.24, 16.29, 35.52], [1.66, 16.91, 34.41], [3.02, 14.56, 34.02], [4.26, 18.9, 33.7], [4.24, 16.31, 32.5], [1.73, 15.58, 32.14], [1.78, 18.27, 31.78], [4.22, 18.93, 30.57], [0.46, 16.57, 30.22], [2.99, 15.86, 29.85], [1.73, 18.3, 28.66], [4.24, 17.6, 28.32], [0.47, 15.22, 27.92], [2.92, 15.85, 26.89], [3.02, 18.5, 26.32], [0.56, 17.72, 26.14], [2.82, 9.36, 36.08], [4.16, 13.59, 36.13], [0.46, 11.25, 35.52], [2.92, 11.87, 34.41], [4.28, 9.51, 34.02], [0.48, 13.86, 33.7], [0.46, 11.27, 32.5], [2.99, 10.54, 32.14], [3.04, 13.23, 31.78], [0.43, 13.9, 30.58], [1.72, 11.53, 30.22], [4.26, 10.8, 29.85], [2.95, 13.27, 28.69], [0.42, 12.57, 28.34], [1.81, 10.24, 27.93], [4.24, 10.85, 26.81], [4.2, 13.54, 26.32], [1.77, 12.76, 26.2], [4.08, 4.32, 36.08], [0.37, 8.55, 36.13], [1.72, 6.21, 35.52], [4.19, 6.83, 34.41], [0.49, 4.47, 34.02], [1.74, 8.82, 33.7], [1.72, 6.23, 32.5], [4.25, 5.5, 32.14], [4.3, 8.19, 31.78], [1.71, 8.85, 30.57], [3.02, 6.49, 30.2], [0.51, 5.78, 29.84], [4.3, 8.22, 28.63], [1.76, 7.54, 28.32], [3.1, 5.19, 27.89], [0.55, 5.79, 26.79], [0.65, 8.5, 26.32], [3.23, 7.63, 26.2], [0.3, 19.44, 36.08], [1.64, 3.51, 36.13], [2.98, 1.17, 35.52], [0.4, 1.79, 34.41], [1.76, 19.6, 34.02], [3.0, 3.78, 33.7], [2.98, 1.19, 32.5], [0.47, 0.46, 32.14], [0.52, 3.15, 31.78], [2.97, 3.81, 30.56], [4.27, 1.45, 30.21], [1.76, 0.74, 29.84], [0.52, 3.18, 28.63], [3.04, 2.49, 28.31], [4.3, 0.1, 27.9], [1.74, 0.7, 26.9], [1.89, 3.37, 26.32], [4.47, 2.57, 26.13]], "relaxed_positions_A": [[0.0, 2.52, 7.07], [2.52, 0.0, 7.39], [0.0, 2.53, 9.45], [5.04, 20.17, 10.35], [2.51, 2.52, 10.35], [2.52, 0.0, 11.23], [0.0, 2.52, 13.31], [2.52, 0.0, 13.67], [0.0, 2.52, 16.98], [2.52, 0.0, 17.34], [0.0, 2.52, 19.42], [5.05, 0.02, 20.29], [2.5, 2.54, 20.26], [2.54, 0.01, 21.13], [4.88, 2.54, 23.24], [2.55, 0.11, 23.58], [0.0, 7.57, 7.07], [2.52, 5.04, 7.39], [0.0, 7.57, 9.45], [5.04, 5.04, 10.35], [2.51, 7.56, 10.35], [2.52, 5.04, 11.23], [0.0, 7.56, 13.31], [2.52, 5.04, 13.67], [0.0, 7.56, 16.98], [2.52, 5.04, 17.34], [0.0, 7.56, 19.42], [4.95, 5.04, 20.3], [2.5, 7.53, 20.28], [2.35, 5.02, 21.12], [4.65, 7.4, 23.3], [2.32, 4.99, 23.6], [0.0, 12.61, 7.07], [2.52, 10.09, 7.39], [0.0, 12.61, 9.45], [5.04, 10.08, 10.35], [2.51, 12.6, 10.35], [2.52, 10.08, 11.23], [0.0, 12.6, 13.31], [2.52, 10.08, 13.67], [0.0, 12.6, 16.98], [2.52, 10.08, 17.34], [0.0, 12.6, 19.42], [5.01, 10.06, 20.3], [2.53, 12.59, 20.34], [2.48, 10.07, 21.18], [0.49, 12.73, 23.45], [2.32, 9.92, 23.66], [0.0, 17.65, 7.07], [2.52, 15.13, 7.39], [0.0, 17.65, 9.45], [5.04, 15.13, 10.35], [2.51, 17.65, 10.35], [2.52, 15.13, 11.23], [0.0, 17.65, 13.31], [2.52, 15.13, 13.67], [0.0, 17.65, 16.98], [2.52, 15.13, 17.34], [0.0, 17.65, 19.42], [0.1, 15.13, 20.27], [2.54, 17.68, 20.27], [2.7, 15.15, 21.15], [0.23, 17.74, 23.27], [2.84, 15.34, 23.58], [1.58, 14.39, 36.17], [2.91, 18.62, 36.22], [4.26, 16.28, 35.6], [1.68, 16.9, 34.5], [3.03, 14.54, 34.11], [4.28, 18.89, 33.79], [4.26, 16.3, 32.58], [1.75, 15.57, 32.22], [1.79, 18.26, 31.86], [4.27, 18.91, 30.62], [0.47, 16.54, 30.29], [3.0, 15.84, 29.93], [1.71, 18.26, 28.74], [4.23, 17.58, 28.36], [0.47, 15.21, 27.97], [2.89, 15.84, 26.94], [2.98, 18.52, 26.39], [0.53, 17.8, 26.19], [2.84, 9.35, 36.17], [4.17, 13.58, 36.22], [0.47, 11.24, 35.6], [2.94, 11.86, 34.5], [4.29, 9.5, 34.11], [0.49, 13.85, 33.79], [0.47, 11.26, 32.58], [3.01, 10.53, 32.22], [3.05, 13.22, 31.86], [0.48, 13.87, 30.64], [1.73, 11.5, 30.3], [4.26, 10.79, 29.93], [2.94, 13.22, 28.77], [0.41, 12.55, 28.39], [1.8, 10.24, 27.98], [4.24, 10.85, 26.84], [4.15, 13.54, 26.37], [1.72, 12.82, 26.25], [4.1, 4.31, 36.17], [0.39, 8.53, 36.22], [1.73, 6.2, 35.6], [4.2, 6.82, 34.5], [0.51, 4.46, 34.11], [1.76, 8.81, 33.79], [1.74, 6.22, 32.58], [4.27, 5.49, 32.22], [4.31, 8.18, 31.86], [1.76, 8.82, 30.63], [3.03, 6.47, 30.28], [0.53, 5.77, 29.92], [4.29, 8.19, 28.71], [1.76, 7.53, 28.36], [3.09, 5.17, 27.97], [0.53, 5.81, 26.83], [0.62, 8.51, 26.35], [3.23, 7.65, 26.25], [0.32, 19.43, 36.17], [1.65, 3.49, 36.22], [2.99, 1.16, 35.6], [0.42, 1.78, 34.5], [1.77, 19.59, 34.11], [3.02, 3.76, 33.79], [3.0, 1.17, 32.58], [0.49, 0.44, 32.22], [0.53, 3.13, 31.86], [3.02, 3.78, 30.62], [4.28, 1.42, 30.28], [1.77, 0.72, 29.92], [0.49, 3.14, 28.72], [3.02, 2.47, 28.35], [4.29, 0.09, 27.97], [1.7, 0.7, 26.93], [1.83, 3.42, 26.39], [4.43, 2.63, 26.19]], "largest_force_eV_per_A": 0.056}, "run_times": ["structure search with the learned potential PET-MAD and D3 (136 atoms): 162 s on 16 vCPUs (AMD EPYC).", "r²SCAN+rVV10 potentials and edges of a bulk crystal in our DFT code (8 atoms): 6 s on 16 vCPUs (AMD EPYC).", "HSE06 band edges of a bulk crystal in our DFT code (8 atoms): 8 s on 16 vCPUs (AMD EPYC).", "r²SCAN+rVV10 relaxation of a slab in our DFT code, 3 runs (64 to 136 atoms): 58 to 1,065 s each on 16 vCPUs (Intel Xeon).", "r²SCAN+rVV10 single point of a slab in our DFT code, 3 runs (64 to 136 atoms): 49 to 839 s each on 16 vCPUs (AMD EPYC, Intel Xeon)."]}